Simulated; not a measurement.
{"material": "F-43m YNiSb(100) on P-3m1 ZrSe₂(0001)", "family": "junctions of semiconductors and insulators", "design": {"substrate": "ZrSe2", "film": "YNiSb", "fit": 1}, "method": "One abrupt interface between two stoichiometric slabs in vacuum, at 0 K, with the film strained to the substrate. Indices are on the axes of each space group's standard setting. Each crystal was relaxed beforehand in r²SCAN+rVV10 in VASP. The learned potential PET-MAD ranked its faces and endings, and with D3 chose the arrangement, and but for magnetic metals and some other magnets set the film's thinning and inner displacements and each slab's far face, which DFT holds as they are. r²SCAN+rVV10 in our DFT code (PAW, 480 eV, dipole correction) relaxed up to 6 Å on each side of the interface, and the same atoms of each slab alone, for up to three pairs of endings. The values are those of the pair with the highest work of separation less the cost of its two cuts, which is the potential's less what the bare slabs gain in DFT. Band edges are those of the unstrained bulk crystals in HSE06, plus any spin–orbit shift from r²SCAN in VASP, lined up by the atoms' potentials in each slab's middle, and followed to the interface along any field there.", "check_against_measurements": {"summary": "The valence offsets were compared with published measurements on 103 pairs, whatever face was measured, and the conduction offsets on 40, many of them derived from measured gaps. They were 0.91 and 0.93 eV off (root mean square). Half of the valence offsets were within 0.38 eV, but 19 missed by over 1 eV, and the worst by 3.9 eV. Sorted afterwards, those with a face that is said to be made neutral by a partly filled plane, or with a warning of a field, did no better than predicting no change, and those with a gap of over 6 eV were about 1.2 eV off. The work and the dipole are unchecked. About a fifth of the library was added after this comparison: most of its magnets, ordered alloys and semimetals, every crystal of over 24 atoms, and those with Pr, Nd or a noble gas.", "properties": {"valence offset": {"bar": "missed, with a mean error in a change of 0.92 eV, against a bar of 0.35 and 1.76 for predicting no change", "least_change_taken_as_resolved": "0.95 eV"}, "conduction offset": {"bar": "missed, with a mean error in a change of 0.70 eV, against a bar of 0.35 and 1.42 for predicting no change", "least_change_taken_as_resolved": "0.95 eV"}}}, "known_limit": "Our DFT code often warns that a k-mesh, which is shifted off Γ, lacks the crystal's symmetry. For 107 bulk crystals with that warning, the HSE06 gaps were within 0.1 eV of VASP's. Its effect on the slabs is untested.", "warnings": ["Nothing tests how far the two crystals would react in time, or whether this interface could be grown. Other faces, endings or oxygen contents can give very different values."], "caution": "Some of these results are doubtful; see the notes after them.", "substrate": {"formula": "ZrSe2", "space_group": "P-3m1", "lattice_lengths_A": [3.796, 3.796, 6.192], "face": "(0001)", "cells_in_the_ending": 1, "outer_planes_before_relaxing": "Se, Zr at 1.6 Å", "on_the_relaxed_bare_face": "each element's outermost atom lies at a depth of 0.0 Å for Se and 1.6 Å for Zr", "hse06_gap_eV": 0.85, "r2scan_rvv10_gap_without_spin_orbit_coupling_eV": 0.6, "spin_orbit_coupling_included": true, "bare_ionisation_energy_eV": 5.94, "bare_electron_affinity_eV": 5.1}, "film": {"formula": "YNiSb", "space_group": "F-43m", "lattice_lengths_A": [6.312, 6.312, 6.312], "face": "(100)", "cells_in_the_ending": 2, "outer_planes_before_relaxing": "Ni, Y₂Sb₂ at 1.6 Å", "on_the_relaxed_bare_face": "each element's outermost atom lies at a depth of 0.0 Å for Ni, 1.0 Å for Sb and 1.0 Å for Y", "note": "The lattice lengths are the unstrained crystal's, and the bare levels the strained film's.", "hse06_gap_eV": 0.4, "r2scan_rvv10_gap_without_spin_orbit_coupling_eV": 0.4, "spin_orbit_coupling_included": true, "bare_ionisation_energy_eV": 3.91, "bare_electron_affinity_eV": 3.51}, "fit": "6 cells of YNiSb(100) on 10 of ZrSe₂(0001), with [010] along [1-100], in 124.8 Å² and 246 atoms; the film is strained by +4.2% and +0.2% in the plane and −0.8% along its normal", "values": {"valence_offset_eV": 0.52, "conduction_offset_eV": 0.08, "work_of_separation_J_per_m2": 1.07, "shortest_distance_across_A": 2.29, "interface_dipole_eV": -1.51, "alignment": "between types I and II, as the two conduction edges are nearly level"}, "standard_errors": {}, "definitions": {"valence_offset_eV": "The film's valence edge less the substrate's.", "conduction_offset_eV": "The film's conduction edge less the substrate's.", "work_of_separation_J_per_m2": "The energy to part the interface into two relaxed slabs, with the film still strained.", "shortest_distance_across_A": "The shortest distance between an atom of the substrate and one of the film.", "interface_dipole_eV": "How far joining raises the film's levels against the substrate's, from where a common vacuum level puts them."}, "search": ["the learned potential PET-MAD, with D3's dispersion, relaxed 32 placings, and has a work of separation of 1.20 J/m² for this one", "ZrSe₂ ends, before relaxing and in one cell of its face, in Se, Zr at 1.6 Å", "YNiSb(100) is made neutral by a partly filled outer plane, and ends, before relaxing and in 2 cells of its face, in Ni, Y₂Sb₂ at 1.6 Å"], "other_endings": [], "bonding": "shortest distance across 2.29 Å (Ni–Se, the film's atom first); contacts within 1.17 times their covalent radii and 0.7 Å of both atoms' shortest: Ni–Se 5.6 per nm² at 2.29–2.85 Å, Y–Se 4.8 per nm² at 2.88–3.28 Å, Ni–Zr 0.8 per nm² at 3.07 Å", "structure": {"cell_A": [[0.0, 6.575, 0.0], [-18.979, 0.0, 0.0], [0.0, 0.0, 57.6]], "symbols": "Se Zr Se Se Zr Se Se Zr Se Se Zr Se Se Zr Se Se Zr Se Se Zr Se Se Zr Se Se Zr Se Se Zr Se Se Zr Se Se Zr Se Se Zr Se Se Zr Se Se Zr Se Se Zr Se Se Zr Se Se Zr Se Se Zr Se Se Zr Se Se Zr Se Se Zr Se Se Zr Se Se Zr Se Se Zr Se Se Zr Se Se Zr Se Se Zr Se Se Zr Se Se Zr Se Se Zr Se Se Zr Se Se Zr Se Se Zr Se Se Zr Se Se Zr Se Se Zr Se Se Zr Se Se Zr Se Se Zr Se Ni Y Sb Y Sb Ni Ni Y Sb Y Sb Ni Ni Y Sb Y Sb Ni Ni Y Sb Y Sb Ni Ni Y Sb Y Sb Ni Ni Y Sb Y Sb Ni Ni Y Sb Y Sb Ni Ni Y Sb Y Sb Ni Ni Y Sb Y Sb Ni Ni Y Sb Y Sb Ni Ni Y Sb Y Sb Ni Ni Y Sb Y Sb Ni Ni Y Sb Y Sb Ni Ni Y Sb Y Sb Ni Ni Y Sb Y Sb Ni Ni Y Sb Y Sb Ni Ni Y Sb Y Sb Ni Ni Y Sb Y Sb Ni Ni Y Sb Y Sb Ni Ni Y Sb Y Sb Ni Ni Y Sb Y Sb Ni", "substrate_atoms": 120, "positions_from_the_learned_potential_A": [[-13.28, 1.1, 6.58], [-15.19, 6.57, 8.14], [-15.19, 2.19, 9.7], [-13.29, 1.1, 12.72], [-15.18, 0.0, 14.28], [-15.18, 2.19, 15.85], [-13.29, 1.1, 18.91], [-15.18, 0.0, 20.48], [-15.18, 2.19, 22.04], [-13.31, 1.13, 24.92], [-15.15, 0.03, 26.52], [-15.1, 2.21, 28.25], [-15.18, 4.38, 6.58], [-17.09, 3.28, 8.14], [-17.08, 5.48, 9.7], [-15.18, 4.38, 12.72], [-17.08, 3.29, 14.28], [-17.08, 5.48, 15.85], [-15.18, 4.38, 18.91], [-17.08, 3.29, 20.48], [-17.08, 5.48, 22.04], [-15.23, 4.41, 24.99], [-17.02, 3.28, 26.6], [-17.02, 5.53, 28.26], [-9.49, 1.1, 6.58], [-11.39, 6.57, 8.14], [-11.39, 2.19, 9.7], [-9.49, 1.1, 12.72], [-11.39, 0.0, 14.28], [-11.39, 2.19, 15.85], [-9.49, 1.1, 18.91], [-11.39, 0.0, 20.48], [-11.39, 2.19, 22.04], [-9.38, 1.01, 25.17], [-11.49, 0.05, 26.48], [-11.53, 2.17, 28.16], [-11.39, 4.38, 6.58], [-13.29, 3.28, 8.14], [-13.29, 5.48, 9.7], [-11.39, 4.38, 12.72], [-13.29, 3.29, 14.28], [-13.29, 5.48, 15.85], [-11.39, 4.38, 18.91], [-13.29, 3.29, 20.48], [-13.29, 5.48, 22.04], [-11.33, 4.36, 25.01], [-13.31, 3.33, 26.47], [-13.31, 5.51, 28.1], [-5.69, 1.1, 6.58], [-7.6, 6.57, 8.14], [-7.59, 2.19, 9.7], [-5.69, 1.1, 12.72], [-7.59, 0.0, 14.28], [-7.59, 2.19, 15.85], [-5.69, 1.1, 18.91], [-7.59, 0.0, 20.48], [-7.59, 2.19, 22.04], [-5.78, 1.0, 25.15], [-7.58, 6.44, 26.87], [-7.65, 2.12, 28.4], [-7.59, 4.38, 6.58], [-9.49, 3.28, 8.14], [-9.49, 5.48, 9.7], [-7.59, 4.38, 12.72], [-9.49, 3.29, 14.28], [-9.49, 5.48, 15.85], [-7.59, 4.38, 18.91], [-9.49, 3.29, 20.48], [-9.49, 5.48, 22.04], [-7.58, 4.32, 25.23], [-9.57, 3.2, 26.63], [-9.7, 5.39, 28.26], [-1.9, 1.1, 6.58], [-3.8, 6.57, 8.14], [-3.8, 2.19, 9.7], [-1.9, 1.1, 12.72], [-3.8, 0.0, 14.28], [-3.8, 2.19, 15.85], [-1.9, 1.1, 18.91], [-3.8, 0.0, 20.48], [-3.8, 2.19, 22.04], [-1.85, 1.05, 24.96], [-3.76, 6.56, 26.53], [-3.64, 2.14, 28.15], [-3.79, 4.38, 6.58], [-5.7, 3.28, 8.14], [-5.7, 5.48, 9.7], [-3.8, 4.38, 12.72], [-5.69, 3.29, 14.28], [-5.69, 5.48, 15.85], [-3.8, 4.38, 18.91], [-5.69, 3.29, 20.48], [-5.69, 5.48, 22.04], [-3.85, 4.32, 25.0], [-5.6, 3.19, 26.65], [-5.51, 5.38, 28.28], [-17.08, 1.1, 6.58], [-0.0, 6.57, 8.14], [-0.0, 2.19, 9.7], [-17.08, 1.1, 12.72], [0.0, 0.0, 14.28], [-0.0, 2.19, 15.85], [-17.08, 1.1, 18.91], [0.0, 0.0, 20.48], [-0.0, 2.19, 22.04], [-17.06, 1.15, 25.02], [-18.94, 0.03, 26.53], [-18.97, 2.21, 28.19], [-18.98, 4.38, 6.58], [-1.9, 3.28, 8.14], [-1.9, 5.48, 9.7], [-18.98, 4.38, 12.72], [-1.9, 3.29, 14.28], [-1.9, 5.48, 15.85], [-18.98, 4.38, 18.91], [-1.9, 3.29, 20.48], [-1.9, 5.48, 22.04], [-18.9, 4.39, 25.05], [-1.89, 3.26, 26.46], [-1.82, 5.43, 28.06], [-11.93, 0.06, 51.02], [-16.62, 4.93, 49.94], [-13.51, 5.0, 50.0], [-13.58, 1.78, 49.94], [-16.69, 1.7, 50.0], [-11.93, 3.35, 48.39], [-15.1, 0.07, 48.39], [-10.36, 1.7, 46.85], [-13.52, 1.72, 46.84], [-13.51, 5.0, 46.85], [-16.67, 4.99, 46.84], [-11.93, 0.06, 45.29], [-15.09, 3.35, 45.29], [-16.68, 5.0, 43.72], [-13.51, 5.0, 43.72], [-13.51, 1.71, 43.72], [-10.35, 1.71, 43.72], [-11.93, 3.35, 42.16], [-15.09, 0.06, 42.16], [-16.68, 1.71, 40.59], [-13.51, 1.71, 40.59], [-13.51, 5.0, 40.59], [-16.68, 5.0, 40.59], [-11.93, 0.06, 39.03], [-15.09, 3.35, 39.03], [-16.68, 5.0, 37.46], [-13.51, 5.0, 37.46], [-13.51, 1.71, 37.46], [-10.35, 1.71, 37.46], [-11.93, 3.35, 35.89], [-15.09, 0.06, 35.89], [-16.65, 1.7, 34.36], [-13.49, 1.72, 34.26], [-13.53, 5.0, 34.36], [-16.69, 4.97, 34.3], [-11.95, 0.09, 32.71], [-15.05, 3.32, 32.71], [-16.79, 4.85, 31.09], [-13.6, 5.07, 31.28], [-13.36, 1.86, 30.9], [-16.58, 1.58, 31.29], [-15.1, 0.05, 29.46], [-5.61, 0.06, 51.02], [-10.29, 4.93, 49.94], [-7.19, 5.0, 50.0], [-7.25, 1.78, 49.94], [-10.36, 1.7, 50.0], [-5.61, 3.35, 48.39], [-8.77, 0.07, 48.39], [-4.03, 1.7, 46.85], [-7.2, 1.72, 46.84], [-7.18, 5.0, 46.85], [-10.34, 4.99, 46.84], [-5.6, 0.06, 45.29], [-8.77, 3.35, 45.29], [-10.35, 5.0, 43.72], [-7.19, 5.0, 43.72], [-7.19, 1.71, 43.72], [-4.02, 1.71, 43.72], [-5.6, 3.35, 42.16], [-8.77, 0.06, 42.16], [-10.35, 1.71, 40.59], [-7.19, 1.71, 40.59], [-7.19, 5.0, 40.59], [-10.35, 5.0, 40.59], [-5.6, 0.06, 39.03], [-8.77, 3.35, 39.03], [-10.35, 5.0, 37.46], [-7.19, 5.0, 37.46], [-7.19, 1.71, 37.46], [-4.02, 1.71, 37.46], [-5.6, 3.35, 35.89], [-8.77, 0.06, 35.89], [-10.34, 1.71, 34.36], [-7.17, 1.73, 34.35], [-7.2, 5.01, 34.37], [-10.38, 5.0, 34.31], [-5.58, 0.06, 32.8], [-8.8, 3.41, 32.79], [-10.41, 4.95, 31.08], [-7.27, 5.16, 31.31], [-7.05, 1.92, 31.21], [-10.23, 1.65, 31.3], [-8.59, 0.26, 29.7], [-18.26, 0.06, 51.02], [-3.97, 4.93, 49.94], [-0.86, 5.0, 50.0], [-0.93, 1.78, 49.94], [-4.04, 1.7, 50.0], [-18.26, 3.35, 48.39], [-2.44, 0.07, 48.39], [-16.68, 1.7, 46.85], [-0.87, 1.72, 46.84], [-0.86, 5.0, 46.85], [-4.02, 4.99, 46.84], [-18.26, 0.06, 45.29], [-2.44, 3.35, 45.29], [-4.02, 5.0, 43.72], [-0.86, 5.0, 43.72], [-0.86, 1.71, 43.72], [-16.68, 1.71, 43.72], [-18.26, 3.35, 42.16], [-2.44, 0.06, 42.16], [-4.02, 1.71, 40.59], [-0.86, 1.71, 40.59], [-0.86, 5.0, 40.59], [-4.02, 5.0, 40.59], [-18.26, 0.06, 39.03], [-2.44, 3.35, 39.03], [-4.02, 5.0, 37.46], [-0.86, 5.0, 37.46], [-0.86, 1.71, 37.46], [-16.68, 1.71, 37.46], [-18.26, 3.35, 35.89], [-2.44, 0.06, 35.89], [-4.0, 1.71, 34.39], [-0.83, 1.72, 34.29], [-0.87, 5.0, 34.37], [-4.03, 4.98, 34.3], [-18.25, 0.06, 32.75], [-2.43, 3.37, 32.74], [-4.19, 4.89, 31.05], [-0.93, 5.09, 31.3], [-0.71, 1.86, 31.06], [-3.95, 1.63, 31.36], [-2.56, 0.09, 29.82]], "relaxed_positions_A": [[-13.28, 1.1, 6.58], [-15.19, 6.57, 8.14], [-15.19, 2.19, 9.7], [-13.29, 1.1, 12.72], [-15.18, 0.0, 14.28], [-15.18, 2.19, 15.85], [-13.29, 1.1, 18.91], [-15.18, 0.0, 20.48], [-15.18, 2.19, 22.04], [-13.31, 1.11, 24.93], [-15.18, 0.03, 26.52], [-15.13, 2.18, 28.25], [-15.18, 4.38, 6.58], [-17.09, 3.28, 8.14], [-17.08, 5.48, 9.7], [-15.18, 4.38, 12.72], [-17.08, 3.29, 14.28], [-17.08, 5.48, 15.85], [-15.18, 4.38, 18.91], [-17.08, 3.29, 20.48], [-17.08, 5.48, 22.04], [-15.24, 4.38, 24.99], [-17.05, 3.27, 26.63], [-17.03, 5.51, 28.27], [-9.49, 1.1, 6.58], [-11.39, 6.57, 8.14], [-11.39, 2.19, 9.7], [-9.49, 1.1, 12.72], [-11.39, 0.0, 14.28], [-11.39, 2.19, 15.85], [-9.49, 1.1, 18.91], [-11.39, 0.0, 20.48], [-11.39, 2.19, 22.04], [-9.38, 1.0, 25.22], [-11.52, 0.02, 26.51], [-11.56, 2.15, 28.19], [-11.39, 4.38, 6.58], [-13.29, 3.28, 8.14], [-13.29, 5.48, 9.7], [-11.39, 4.38, 12.72], [-13.29, 3.29, 14.28], [-13.29, 5.48, 15.85], [-11.39, 4.38, 18.91], [-13.29, 3.29, 20.48], [-13.29, 5.48, 22.04], [-11.34, 4.34, 25.03], [-13.34, 3.33, 26.51], [-13.35, 5.51, 28.11], [-5.69, 1.1, 6.58], [-7.6, 6.57, 8.14], [-7.59, 2.19, 9.7], [-5.69, 1.1, 12.72], [-7.59, 0.0, 14.28], [-7.59, 2.19, 15.85], [-5.69, 1.1, 18.91], [-7.59, 0.0, 20.48], [-7.59, 2.19, 22.04], [-5.78, 0.97, 25.18], [-7.56, 6.43, 26.92], [-7.65, 2.12, 28.42], [-7.59, 4.38, 6.58], [-9.49, 3.28, 8.14], [-9.49, 5.48, 9.7], [-7.59, 4.38, 12.72], [-9.49, 3.29, 14.28], [-9.49, 5.48, 15.85], [-7.59, 4.38, 18.91], [-9.49, 3.29, 20.48], [-9.49, 5.48, 22.04], [-7.59, 4.32, 25.27], [-9.59, 3.19, 26.66], [-9.71, 5.38, 28.3], [-1.9, 1.1, 6.58], [-3.8, 6.57, 8.14], [-3.8, 2.19, 9.7], [-1.9, 1.1, 12.72], [-3.8, 0.0, 14.28], [-3.8, 2.19, 15.85], [-1.9, 1.1, 18.91], [-3.8, 0.0, 20.48], [-3.8, 2.19, 22.04], [-1.87, 1.03, 24.96], [-3.72, 6.52, 26.58], [-3.63, 2.15, 28.15], [-3.79, 4.38, 6.58], [-5.7, 3.28, 8.14], [-5.7, 5.48, 9.7], [-3.8, 4.38, 12.72], [-5.69, 3.29, 14.28], [-5.69, 5.48, 15.85], [-3.8, 4.38, 18.91], [-5.69, 3.29, 20.48], [-5.69, 5.48, 22.04], [-3.85, 4.31, 25.01], [-5.6, 3.16, 26.66], [-5.5, 5.34, 28.31], [-17.08, 1.1, 6.58], [-0.0, 6.57, 8.14], [-0.0, 2.19, 9.7], [-17.08, 1.1, 12.72], [0.0, 0.0, 14.28], [0.0, 2.19, 15.85], [-17.08, 1.1, 18.91], [0.0, 0.0, 20.48], [0.0, 2.19, 22.04], [-17.08, 1.14, 25.02], [-18.93, 0.0, 26.54], [-18.99, 2.16, 28.21], [-18.98, 4.38, 6.58], [-1.9, 3.28, 8.14], [-1.9, 5.48, 9.7], [-18.98, 4.38, 12.72], [-1.9, 3.29, 14.28], [-1.9, 5.48, 15.85], [-18.98, 4.38, 18.91], [-1.9, 3.29, 20.48], [-1.9, 5.48, 22.04], [-18.91, 4.37, 25.04], [-1.87, 3.23, 26.46], [-1.82, 5.39, 28.09], [-11.93, 0.09, 51.05], [-16.61, 4.96, 49.97], [-13.5, 5.03, 50.03], [-13.57, 1.81, 49.96], [-16.68, 1.74, 50.03], [-11.93, 3.38, 48.42], [-15.09, 0.1, 48.42], [-10.35, 1.74, 46.87], [-13.52, 1.75, 46.87], [-13.5, 5.03, 46.87], [-16.66, 5.02, 46.87], [-11.92, 0.1, 45.32], [-15.09, 3.38, 45.32], [-16.67, 5.03, 43.75], [-13.51, 5.03, 43.75], [-13.51, 1.74, 43.75], [-10.34, 1.74, 43.75], [-11.92, 3.38, 42.19], [-15.09, 0.1, 42.19], [-16.67, 1.74, 40.62], [-13.51, 1.74, 40.62], [-13.51, 5.03, 40.62], [-16.67, 5.03, 40.62], [-11.92, 0.1, 39.05], [-15.09, 3.38, 39.05], [-16.67, 5.03, 37.49], [-13.51, 5.03, 37.49], [-13.51, 1.74, 37.49], [-10.34, 1.74, 37.49], [-11.92, 3.38, 35.92], [-15.09, 0.1, 35.92], [-16.65, 1.72, 34.38], [-13.49, 1.75, 34.27], [-13.52, 5.03, 34.38], [-16.68, 5.0, 34.32], [-11.94, 0.11, 32.72], [-15.06, 3.35, 32.73], [-16.79, 4.87, 31.11], [-13.58, 5.1, 31.3], [-13.35, 1.89, 30.92], [-16.58, 1.6, 31.3], [-15.06, 0.06, 29.59], [-5.6, 0.09, 51.05], [-10.29, 4.96, 49.97], [-7.18, 5.03, 50.03], [-7.25, 1.81, 49.96], [-10.36, 1.74, 50.03], [-5.6, 3.38, 48.42], [-8.76, 0.1, 48.42], [-4.02, 1.74, 46.87], [-7.19, 1.75, 46.87], [-7.17, 5.03, 46.87], [-10.34, 5.02, 46.87], [-5.6, 0.1, 45.32], [-8.76, 3.38, 45.32], [-10.34, 5.03, 43.75], [-7.18, 5.03, 43.75], [-7.18, 1.74, 43.75], [-4.02, 1.74, 43.75], [-5.6, 3.38, 42.19], [-8.76, 0.1, 42.19], [-10.34, 1.74, 40.62], [-7.18, 1.74, 40.62], [-7.18, 5.03, 40.62], [-10.34, 5.03, 40.62], [-5.6, 0.1, 39.05], [-8.76, 3.38, 39.05], [-10.34, 5.03, 37.49], [-7.18, 5.03, 37.49], [-7.18, 1.74, 37.49], [-4.02, 1.74, 37.49], [-5.6, 3.38, 35.92], [-8.76, 0.1, 35.92], [-10.34, 1.73, 34.38], [-7.16, 1.76, 34.37], [-7.19, 5.04, 34.4], [-10.36, 5.02, 34.33], [-5.58, 0.09, 32.82], [-8.78, 3.43, 32.82], [-10.4, 4.97, 31.12], [-7.26, 5.19, 31.33], [-7.04, 1.96, 31.23], [-10.21, 1.67, 31.33], [-8.6, 0.27, 29.77], [-18.25, 0.09, 51.05], [-3.96, 4.96, 49.97], [-0.85, 5.03, 50.03], [-0.92, 1.81, 49.96], [-4.03, 1.74, 50.03], [-18.25, 3.38, 48.42], [-2.43, 0.1, 48.42], [-16.68, 1.74, 46.87], [-0.86, 1.75, 46.87], [-0.85, 5.03, 46.87], [-4.01, 5.02, 46.87], [-18.25, 0.1, 45.32], [-2.43, 3.38, 45.32], [-4.02, 5.03, 43.75], [-0.85, 5.03, 43.75], [-0.85, 1.74, 43.75], [-16.67, 1.74, 43.75], [-18.25, 3.38, 42.19], [-2.43, 0.1, 42.19], [-4.02, 1.74, 40.62], [-0.85, 1.74, 40.62], [-0.85, 5.03, 40.62], [-4.02, 5.03, 40.62], [-18.25, 0.1, 39.05], [-2.43, 3.38, 39.05], [-4.02, 5.03, 37.49], [-0.85, 5.03, 37.49], [-0.85, 1.74, 37.49], [-16.67, 1.74, 37.49], [-18.25, 3.38, 35.92], [-2.43, 0.1, 35.92], [-3.99, 1.74, 34.41], [-0.83, 1.75, 34.32], [-0.87, 5.03, 34.39], [-4.03, 5.01, 34.32], [-18.24, 0.08, 32.77], [-2.42, 3.38, 32.76], [-4.18, 4.93, 31.07], [-0.92, 5.1, 31.33], [-0.72, 1.86, 31.08], [-3.94, 1.65, 31.38], [-2.56, 0.11, 29.82]], "largest_force_eV_per_A": 0.014}, "notes_on_the_results": {"warnings": ["The slab of YNiSb carries a field, by which its levels are put 0.13 eV higher at the interface than in its middle. The values are less sure for that.", "In the slab of YNiSb, the elements' potentials have shifted from the bulk's by amounts that differ by 0.27 eV, and their mean places its edges.", "YNiSb's bare levels, and so the dipole, are those of its partly filled plane, and may be far from a real surface's. So may the line-up, where the crystals hardly bond.", "The joined cell has next to no gap in r²SCAN, so the offsets depend on how the states there are filled."]}, "run_times": ["structure search with the learned potential PET-MAD and D3 (246 atoms): 254 s on 16 vCPUs (Intel Xeon).", "r²SCAN+rVV10 potentials and edges of a bulk crystal in our DFT code, 2 runs (3 atoms): 6 to 7 s each on 16 vCPUs (AMD EPYC, Intel Xeon).", "HSE06 band edges of a bulk crystal in our DFT code, 2 runs (3 atoms): 7 s each on 16 vCPUs (AMD EPYC).", "r²SCAN+rVV10 relaxation of a slab in our DFT code (246 atoms): 2,045 s on 60 vCPUs (Intel Xeon).", "r²SCAN+rVV10 single point of a slab in our DFT code (246 atoms): 507 s on 60 vCPUs (Intel Xeon).", "r²SCAN+rVV10 relaxation of a slab in our DFT code, 2 runs (120 to 126 atoms): 333 to 471 s each on 16 vCPUs (Intel Xeon).", "r²SCAN+rVV10 single point of a slab in our DFT code, 2 runs (120 to 126 atoms): 370 to 409 s each on 16 vCPUs (Intel Xeon)."]}